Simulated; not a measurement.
{"formula": "La2Au5Al5", "space_group": "Pmmm", "property": "plasma frequency and Fermi velocity", "method": {"name": "r²SCAN", "program": "The DFT code and BoltzTraP2 26.3.1", "known_error": "In our tests on 28 metals, its plasma frequencies missed the measured ones by 13% in the median and were mostly too high, most of all in the magnets Fe and FeSn, at 1.7 and 2.6 times the measured."}, "notes": ["BoltzTraP2 interpolated the bands from 2604 irreducible k-points. The sums over the Fermi surface are at 300 K, without spin–orbit coupling. The plasma frequency is Drude's, unscreened. All electrons are taken to have one mean free path λ, which isn't calculated. Correlations that make electrons heavier are left out."], "structure": {"cell": {"a": 4.362, "b": 5.533, "c": 9.838}, "sites": [["La", "1a", 0, 0, 0], ["La", "1g", 0, 0.5, 0.5], ["Au", "1d", 0.5, 0, 0.5], ["Au", "2q", 0, 0, 0.3159], ["Au", "2r", 0, 0.5, 0.1663], ["Al", "1f", 0.5, 0.5, 0], ["Al", "4v", 0.5, 0.2531, 0.2572]], "relaxed_in": "r²SCAN", "starting_structure": "a guess, made by putting other elements into a known structure and scaling its cell"}, "values": {"plasma_frequency_eV": 4.75, "rms_fermi_velocity_1e5_m_per_s": 7.21, "resistivity_times_mean_free_path_1e-16_ohm_m2": 16.6, "lowest_plasma_frequency_eV": 4.6, "highest_plasma_frequency_eV": 4.84, "resistivity_times_mean_free_path_along_best_axis_1e-16_ohm_m2": 15.5, "resistivity_times_mean_free_path_along_worst_axis_1e-16_ohm_m2": 17.7}, "ground_state": {"method": "r²SCAN", "program": "dft", "energy_above_hull_meV_per_atom": 57, "magnetic_order": "none"}, "notes_on_the_results": {"notes": ["The plasma frequency is 4.84 eV along b, 4.81 along a and 4.60 along c, with a root mean square of 4.75. On their own k-mesh, these sums have 0.33 states per eV and atom at the Fermi level.", "The resistivity times λ is 15.5 × 10⁻¹⁶ Ω m² along b, 16.7 along c and 17.7 along a, with a harmonic mean of 16.6."]}, "run_times": {"this_property": ["r²SCAN single point with band energies, 10 runs (12 atoms, 180 k-points): from 9 s (bands at 72 k-points) to 41 s (bands at 1,302 k-points) on 16 vCPUs (AMD EPYC), summing to 3.2 min.", "BoltzTraP2, band interpolation and Boltzmann transport, 5 runs (12 atoms): from 7 s (5 bands, 72 irreducible k-points) to 51 s (6 bands, 2,604 irreducible k-points) on 4 vCPUs (AMD EPYC), summing to 87 s.", "Together these used 57 vCPU-minutes."]}}